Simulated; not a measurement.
{"material": "Pnma BaSi₂O₅(100) on I-42m Ag₂BaGeS₄(100)", "family": "junctions of semiconductors and insulators", "design": {"substrate": "Ag2BaGeS4", "film": "BaSi2O5", "fit": 1}, "method": "One abrupt interface between two stoichiometric slabs in vacuum, at 0 K, with the film strained to the substrate. Indices are on the axes of each space group's standard setting. Each crystal was relaxed beforehand in r²SCAN+rVV10 in VASP. The learned potential PET-MAD ranked its faces and endings, and with D3 chose the arrangement, and but for magnetic metals and some other magnets set the film's thinning and inner displacements and each slab's far face, which DFT holds as they are. r²SCAN+rVV10 in our DFT code (PAW, 480 eV, dipole correction) relaxed up to 6 Å on each side of the interface, and the same atoms of each slab alone, for up to three pairs of endings. The values are those of the pair with the highest work of separation less the cost of its two cuts, which is the potential's less what the bare slabs gain in DFT. Band edges are those of the unstrained bulk crystals in HSE06, plus any spin–orbit shift from r²SCAN in VASP, lined up by the atoms' potentials in each slab's middle, and followed to the interface along any field there.", "check_against_measurements": {"summary": "The valence offsets were compared with published measurements on 103 pairs, whatever face was measured, and the conduction offsets on 40, many of them derived from measured gaps. They were 0.91 and 0.93 eV off (root mean square). Half of the valence offsets were within 0.38 eV, but 19 missed by over 1 eV, and the worst by 3.9 eV. Sorted afterwards, those with a face that is said to be made neutral by a partly filled plane, or with a warning of a field, did no better than predicting no change, and those with a gap of over 6 eV were about 1.2 eV off. The work and the dipole are unchecked. About a fifth of the library was added after this comparison: most of its magnets, ordered alloys and semimetals, every crystal of over 24 atoms, and those with Pr, Nd or a noble gas.", "properties": {"valence offset": {"bar": "missed, with a mean error in a change of 0.92 eV, against a bar of 0.35 and 1.76 for predicting no change", "least_change_taken_as_resolved": "0.95 eV"}, "conduction offset": {"bar": "missed, with a mean error in a change of 0.70 eV, against a bar of 0.35 and 1.42 for predicting no change", "least_change_taken_as_resolved": "0.95 eV"}}}, "known_limit": "Our DFT code often warns that a k-mesh, which is shifted off Γ, lacks the crystal's symmetry. For 107 bulk crystals with that warning, the HSE06 gaps were within 0.1 eV of VASP's. Its effect on the slabs is untested.", "warnings": ["Only those faces of BaSi₂O₅ that have small cells were tried, so it may have one of lower energy.", "Nothing tests how far the two crystals would react in time, or whether this interface could be grown. Other faces, endings or oxygen contents can give very different values."], "substrate": {"formula": "Ag2BaGeS4", "space_group": "I-42m", "lattice_lengths_A": [6.813, 6.813, 8.001], "face": "(100)", "cells_in_the_ending": 1, "outer_planes_before_relaxing": "S₂, Ag₂BaGe at 1.3 Å, S₂ at 2.6 Å", "on_the_relaxed_bare_face": "each element's outermost atom lies at a depth of 0.0 Å for S, 1.2 Å for Ge, 1.4 Å for Ag and 1.4 Å for Ba", "hse06_gap_eV": 1.63, "r2scan_rvv10_gap_without_spin_orbit_coupling_eV": 0.98, "spin_orbit_coupling_included": true, "bare_ionisation_energy_eV": 5.48, "bare_electron_affinity_eV": 3.85}, "film": {"formula": "BaSi2O5", "space_group": "Pnma", "lattice_lengths_A": [13.518, 7.658, 4.581], "face": "(100)", "cells_in_the_ending": 1, "outer_planes_before_relaxing": "Ba, O₂ at 0.6 Å, Si₂O at 1.8 Å, O₂ at 2.4 Å", "on_the_relaxed_bare_face": "each element's outermost atom lies at a depth of 0.0 Å for Ba, 0.3 Å for O and 1.5 Å for Si", "note": "The lattice lengths are the unstrained crystal's, and the bare levels the strained film's.", "hse06_gap_eV": 6.68, "r2scan_rvv10_gap_without_spin_orbit_coupling_eV": 5.45, "spin_orbit_coupling_included": true, "bare_ionisation_energy_eV": 6.37, "bare_electron_affinity_eV": -0.31}, "fit": "3 cells of BaSi₂O₅(100) on 2 of Ag₂BaGeS₄(100), with [010] along [001], in 109.0 Å² and 256 atoms; the film is strained by +4.5% and −0.9% in the plane and −1.0% along its normal", "values": {"valence_offset_eV": -0.9, "conduction_offset_eV": 4.16, "work_of_separation_J_per_m2": 0.25, "shortest_distance_across_A": 3.16, "interface_dipole_eV": -0.01, "alignment": "straddling (type I), with the lower conduction edge in Ag₂BaGeS₄ and the higher valence edge in Ag₂BaGeS₄"}, "standard_errors": {}, "definitions": {"valence_offset_eV": "The film's valence edge less the substrate's.", "conduction_offset_eV": "The film's conduction edge less the substrate's.", "work_of_separation_J_per_m2": "The energy to part the interface into two relaxed slabs, with the film still strained.", "shortest_distance_across_A": "The shortest distance between an atom of the substrate and one of the film.", "interface_dipole_eV": "How far joining raises the film's levels against the substrate's, from where a common vacuum level puts them."}, "search": ["the learned potential PET-MAD, with D3's dispersion, relaxed 32 placings, and has a work of separation of 0.23 J/m² for this one", "Ag₂BaGeS₄ ends, before relaxing and in one cell of its face, in S₂, Ag₂BaGe at 1.3 Å, S₂ at 2.6 Å", "BaSi₂O₅ ends, before relaxing and in one cell of its face, in Ba, O₂ at 0.6 Å, Si₂O at 1.8 Å, O₂ at 2.4 Å"], "other_endings": [], "bonding": "shortest distance across 3.16 Å (O–S, the film's atom first); contacts within 1.17 times their covalent radii and 0.7 Å of both atoms' shortest: Ba–S 3.7 per nm² at 3.17–3.62 Å", "structure": {"cell_A": [[0.0, 8.001, 0.0], [-13.625, 0.0, 0.0], [0.0, 0.0, 57.6]], "symbols": "S S Ag Ag Ba Ge S S S S Ag Ag Ba Ge S S S S Ag Ag Ba Ge S S S S Ag Ag Ba Ge S S S S Ag Ag Ba Ge S S S S Ag Ag Ba Ge S S S S Ag Ag Ba Ge S S S S Ag Ag Ba Ge S S S S Ag Ag Ba Ge S S S S Ag Ag Ba Ge S S S S Ag Ag Ba Ge S S S S Ag Ag Ba Ge S S S S Ag Ag Ba Ge S S S S Ag Ag Ba Ge S S Ba O O O Si Si O O O O Si Si O O O Ba Ba O O O Si Si O O O O Si Si O O O Ba Ba O O O Si Si O O O O Si Si O O O Ba Ba O O O Si Si O O O O Si Si O O O Ba Ba O O O Si Si O O O O Si Si O O O Ba Ba O O O Si Si O O O O Si Si O O O Ba Ba O O O Si Si O O O O Si Si O O O Ba Ba O O O Si Si O O O O Si Si O O O Ba Ba O O O Si Si O O O O Si Si O O O Ba", "substrate_atoms": 112, "positions_from_the_learned_potential_A": [[-1.24, 5.39, 6.69], [-5.58, 2.61, 6.69], [-3.56, 2.58, 8.08], [-3.26, 5.42, 8.08], [-6.81, 8.0, 8.12], [-6.82, 4.0, 7.88], [-1.36, 2.77, 9.21], [-5.46, 5.23, 9.21], [-4.72, 1.25, 10.19], [-2.09, 6.75, 10.19], [-6.78, 6.13, 11.41], [-0.04, 1.87, 11.41], [-3.4, 4.0, 11.5], [-3.41, 0.0, 11.46], [-4.7, 6.75, 12.76], [-2.11, 1.25, 12.76], [-1.29, 5.25, 13.58], [-5.52, 2.75, 13.58], [-3.41, 2.0, 14.87], [-3.41, 6.0, 14.87], [-6.81, 0.0, 14.87], [-6.81, 4.0, 14.87], [-1.29, 2.75, 16.16], [-5.52, 5.25, 16.16], [-4.7, 1.25, 16.98], [-2.11, 6.75, 16.98], [-6.81, 6.0, 18.28], [-6.81, 2.0, 18.28], [-3.41, 4.0, 18.28], [-3.41, 0.0, 18.28], [-4.7, 6.75, 19.57], [-2.11, 1.25, 19.57], [-1.29, 5.25, 20.39], [-5.52, 2.75, 20.39], [-3.41, 2.0, 21.68], [-3.41, 6.0, 21.68], [-6.81, 0.0, 21.68], [-6.81, 4.0, 21.68], [-1.29, 2.75, 22.98], [-5.52, 5.25, 22.98], [-4.7, 1.25, 23.8], [-2.11, 6.75, 23.8], [-6.81, 6.33, 25.09], [-6.83, 1.6, 25.08], [-3.4, 3.99, 25.02], [-3.4, 0.0, 25.09], [-4.72, 6.77, 26.39], [-2.1, 1.24, 26.39], [-1.35, 5.28, 27.29], [-5.43, 2.66, 27.32], [-3.28, 2.57, 28.51], [-3.53, 5.43, 28.42], [-6.78, 7.97, 28.56], [-6.76, 3.94, 28.6], [-1.27, 2.71, 29.88], [-5.52, 5.31, 29.82], [-8.05, 5.39, 6.69], [-12.39, 2.61, 6.69], [-10.37, 2.58, 8.08], [-10.07, 5.42, 8.08], [-13.62, 8.0, 8.12], [-0.0, 4.0, 7.88], [-8.17, 2.77, 9.21], [-12.27, 5.23, 9.21], [-11.53, 1.25, 10.19], [-8.91, 6.75, 10.19], [-13.59, 6.13, 11.41], [-6.85, 1.87, 11.41], [-10.22, 4.0, 11.5], [-10.22, 0.0, 11.46], [-11.51, 6.75, 12.76], [-8.93, 1.25, 12.76], [-8.11, 5.25, 13.58], [-12.33, 2.75, 13.58], [-10.22, 2.0, 14.87], [-10.22, 6.0, 14.87], [0.0, 0.0, 14.87], [0.0, 4.0, 14.87], [-8.11, 2.75, 16.16], [-12.33, 5.25, 16.16], [-11.51, 1.25, 16.98], [-8.93, 6.75, 16.98], [0.0, 6.0, 18.28], [0.0, 2.0, 18.28], [-10.22, 4.0, 18.28], [-10.22, 0.0, 18.28], [-11.51, 6.75, 19.57], [-8.93, 1.25, 19.57], [-8.11, 5.25, 20.39], [-12.33, 2.75, 20.39], [-10.22, 2.0, 21.68], [-10.22, 6.0, 21.68], [0.0, 0.0, 21.68], [0.0, 4.0, 21.68], [-8.11, 2.75, 22.98], [-12.33, 5.25, 22.98], [-11.51, 1.25, 23.8], [-8.93, 6.75, 23.8], [-13.61, 6.4, 25.08], [-0.0, 1.57, 25.09], [-10.22, 4.0, 25.04], [-10.22, 8.0, 25.1], [-11.53, 6.78, 26.4], [-8.91, 1.23, 26.41], [-8.1, 5.25, 27.31], [-12.28, 2.66, 27.36], [-10.09, 2.57, 28.53], [-10.25, 5.42, 28.45], [-0.08, 0.01, 28.58], [-0.02, 3.98, 28.57], [-8.03, 2.63, 29.85], [-12.35, 5.4, 29.67], [-5.11, 0.64, 50.91], [-3.06, 2.24, 50.63], [-3.06, 7.03, 50.63], [-2.17, 4.64, 49.64], [-2.53, 6.21, 49.39], [-2.53, 3.06, 49.39], [-5.69, 2.29, 48.9], [-5.7, 6.98, 48.89], [-3.42, 3.04, 48.01], [-3.43, 6.23, 48.01], [-4.77, 7.03, 47.54], [-4.77, 2.24, 47.54], [-4.42, 0.63, 47.32], [-5.34, 2.89, 46.23], [-5.34, 6.38, 46.22], [-2.87, 4.64, 45.7], [-5.48, 0.64, 44.5], [-3.02, 2.38, 43.98], [-3.02, 6.89, 43.98], [-3.96, 4.64, 42.92], [-3.58, 6.22, 42.66], [-3.57, 3.05, 42.66], [-4.91, 2.22, 42.19], [-4.91, 7.05, 42.19], [-2.64, 3.05, 41.32], [-2.64, 6.22, 41.32], [-5.85, 7.05, 40.85], [-5.85, 2.22, 40.85], [-6.24, 0.63, 40.59], [-5.29, 2.89, 39.53], [-5.29, 6.38, 39.53], [-3.21, 4.64, 39.01], [-5.15, 0.64, 37.81], [-3.1, 2.42, 37.33], [-3.11, 6.88, 37.29], [-2.14, 4.65, 36.24], [-2.55, 6.23, 35.97], [-2.51, 3.05, 36.01], [-5.68, 2.24, 35.53], [-5.75, 7.06, 35.5], [-3.41, 3.01, 34.65], [-3.49, 6.23, 34.63], [-4.83, 7.08, 34.13], [-4.78, 2.22, 34.15], [-4.39, 0.64, 33.94], [-5.3, 3.02, 32.9], [-5.38, 6.34, 32.85], [-2.85, 4.62, 32.54], [-9.65, 0.64, 50.91], [-7.6, 2.24, 50.63], [-7.6, 7.03, 50.63], [-6.71, 4.64, 49.64], [-7.07, 6.21, 49.39], [-7.07, 3.06, 49.39], [-10.24, 2.29, 48.9], [-10.24, 6.98, 48.89], [-7.97, 3.04, 48.01], [-7.97, 6.23, 48.01], [-9.31, 7.03, 47.54], [-9.31, 2.24, 47.54], [-8.96, 0.63, 47.32], [-9.88, 2.89, 46.23], [-9.88, 6.38, 46.22], [-7.42, 4.64, 45.7], [-10.02, 0.64, 44.5], [-7.56, 2.38, 43.98], [-7.56, 6.89, 43.98], [-8.5, 4.64, 42.92], [-8.12, 6.22, 42.66], [-8.12, 3.05, 42.66], [-9.45, 2.22, 42.19], [-9.45, 7.05, 42.19], [-7.18, 3.05, 41.32], [-7.18, 6.22, 41.32], [-10.39, 7.05, 40.85], [-10.39, 2.22, 40.85], [-10.78, 0.63, 40.59], [-9.83, 2.89, 39.53], [-9.83, 6.38, 39.53], [-7.76, 4.64, 39.01], [-9.69, 0.64, 37.81], [-7.61, 2.4, 37.32], [-7.63, 6.87, 37.31], [-6.67, 4.64, 36.23], [-7.07, 6.23, 35.99], [-7.03, 3.04, 36.0], [-10.22, 2.24, 35.56], [-10.3, 7.05, 35.51], [-7.96, 2.99, 34.65], [-8.02, 6.24, 34.66], [-9.36, 7.06, 34.14], [-9.33, 2.2, 34.17], [-8.96, 0.63, 33.95], [-9.87, 2.99, 32.92], [-9.89, 6.28, 32.88], [-7.37, 4.62, 32.58], [-0.56, 0.64, 50.91], [-12.14, 2.24, 50.63], [-12.14, 7.03, 50.63], [-11.26, 4.64, 49.64], [-11.61, 6.21, 49.39], [-11.61, 3.06, 49.39], [-1.15, 2.29, 48.9], [-1.16, 6.98, 48.89], [-12.51, 3.04, 48.01], [-12.51, 6.23, 48.01], [-0.23, 7.03, 47.54], [-0.23, 2.24, 47.54], [-13.5, 0.63, 47.32], [-0.8, 2.89, 46.23], [-0.8, 6.38, 46.22], [-11.96, 4.64, 45.7], [-0.94, 0.64, 44.5], [-12.1, 2.38, 43.98], [-12.1, 6.89, 43.98], [-13.04, 4.64, 42.92], [-12.66, 6.22, 42.66], [-12.66, 3.05, 42.66], [-0.37, 2.22, 42.19], [-0.37, 7.05, 42.19], [-11.72, 3.05, 41.32], [-11.73, 6.22, 41.32], [-1.31, 7.05, 40.85], [-1.3, 2.22, 40.85], [-1.69, 0.63, 40.59], [-0.75, 2.89, 39.53], [-0.75, 6.38, 39.53], [-12.3, 4.64, 39.01], [-0.6, 0.64, 37.81], [-12.13, 2.4, 37.35], [-12.2, 6.88, 37.31], [-11.25, 4.64, 36.2], [-11.64, 6.24, 35.97], [-11.57, 3.03, 36.02], [-1.16, 2.23, 35.59], [-1.23, 7.06, 35.48], [-12.51, 2.94, 34.69], [-12.58, 6.29, 34.64], [-0.32, 7.08, 34.1], [-0.28, 2.22, 34.19], [-13.57, 0.66, 33.89], [-0.82, 3.09, 33.0], [-0.84, 6.32, 32.83], [-11.9, 4.6, 32.68]], "relaxed_positions_A": [[-1.24, 5.39, 6.69], [-5.58, 2.61, 6.69], [-3.56, 2.58, 8.08], [-3.26, 5.42, 8.08], [-6.81, 8.0, 8.12], [-6.82, 4.0, 7.88], [-1.36, 2.77, 9.21], [-5.46, 5.23, 9.21], [-4.72, 1.25, 10.19], [-2.09, 6.75, 10.19], [-6.78, 6.13, 11.41], [-0.04, 1.87, 11.41], [-3.4, 4.0, 11.5], [-3.41, 0.0, 11.46], [-4.7, 6.75, 12.76], [-2.11, 1.25, 12.76], [-1.29, 5.25, 13.58], [-5.52, 2.75, 13.58], [-3.41, 2.0, 14.87], [-3.41, 6.0, 14.87], [-6.81, 0.0, 14.87], [-6.81, 4.0, 14.87], [-1.29, 2.75, 16.16], [-5.52, 5.25, 16.16], [-4.7, 1.25, 16.98], [-2.11, 6.75, 16.98], [-6.81, 6.0, 18.28], [-6.81, 2.0, 18.28], [-3.41, 4.0, 18.28], [-3.41, 0.0, 18.28], [-4.7, 6.75, 19.57], [-2.11, 1.25, 19.57], [-1.29, 5.25, 20.39], [-5.52, 2.75, 20.39], [-3.41, 2.0, 21.68], [-3.41, 6.0, 21.68], [-6.81, 0.0, 21.68], [-6.81, 4.0, 21.68], [-1.29, 2.75, 22.98], [-5.52, 5.25, 22.98], [-4.7, 1.25, 23.8], [-2.11, 6.75, 23.8], [-6.82, 6.36, 25.1], [-6.81, 1.61, 25.1], [-3.41, 4.0, 25.03], [-3.4, 0.0, 25.1], [-4.73, 6.78, 26.38], [-2.09, 1.25, 26.38], [-1.37, 5.32, 27.29], [-5.43, 2.68, 27.33], [-3.26, 2.6, 28.49], [-3.54, 5.45, 28.43], [-6.79, 8.02, 28.62], [-6.78, 3.98, 28.6], [-1.27, 2.77, 29.88], [-5.54, 5.32, 29.84], [-8.05, 5.39, 6.69], [-12.39, 2.61, 6.69], [-10.37, 2.58, 8.08], [-10.07, 5.42, 8.08], [-13.62, 8.0, 8.12], [-0.0, 4.0, 7.88], [-8.17, 2.77, 9.21], [-12.27, 5.23, 9.21], [-11.53, 1.25, 10.19], [-8.91, 6.75, 10.19], [-13.59, 6.13, 11.41], [-6.85, 1.87, 11.41], [-10.22, 4.0, 11.5], [-10.22, 0.0, 11.46], [-11.51, 6.75, 12.76], [-8.93, 1.25, 12.76], [-8.11, 5.25, 13.58], [-12.33, 2.75, 13.58], [-10.22, 2.0, 14.87], [-10.22, 6.0, 14.87], [0.0, 0.0, 14.87], [0.0, 4.0, 14.87], [-8.11, 2.75, 16.16], [-12.33, 5.25, 16.16], [-11.51, 1.25, 16.98], [-8.93, 6.75, 16.98], [0.0, 6.0, 18.28], [0.0, 2.0, 18.28], [-10.22, 4.0, 18.28], [-10.22, 0.0, 18.28], [-11.51, 6.75, 19.57], [-8.93, 1.25, 19.57], [-8.11, 5.25, 20.39], [-12.33, 2.75, 20.39], [-10.22, 2.0, 21.68], [-10.22, 6.0, 21.68], [0.0, 0.0, 21.68], [0.0, 4.0, 21.68], [-8.11, 2.75, 22.98], [-12.33, 5.25, 22.98], [-11.51, 1.25, 23.8], [-8.93, 6.75, 23.8], [-13.62, 6.39, 25.1], [0.01, 1.61, 25.1], [-10.22, 4.0, 25.05], [-10.21, 8.01, 25.1], [-11.53, 6.79, 26.39], [-8.9, 1.24, 26.4], [-8.1, 5.28, 27.31], [-12.28, 2.7, 27.35], [-10.11, 2.6, 28.51], [-10.26, 5.44, 28.42], [-0.07, 0.06, 28.62], [-0.03, 4.02, 28.56], [-8.06, 2.7, 29.86], [-12.35, 5.43, 29.67], [-5.1, 0.62, 50.94], [-3.05, 2.22, 50.65], [-3.05, 7.02, 50.65], [-2.17, 4.62, 49.66], [-2.52, 6.19, 49.41], [-2.52, 3.05, 49.41], [-5.69, 2.27, 48.92], [-5.69, 6.97, 48.92], [-3.42, 3.02, 48.03], [-3.42, 6.21, 48.03], [-4.77, 7.01, 47.56], [-4.76, 2.22, 47.56], [-4.41, 0.62, 47.34], [-5.34, 2.87, 46.25], [-5.34, 6.37, 46.25], [-2.87, 4.62, 45.73], [-5.48, 0.62, 44.52], [-3.02, 2.36, 44.0], [-3.01, 6.88, 44.0], [-3.96, 4.62, 42.94], [-3.57, 6.21, 42.69], [-3.57, 3.03, 42.68], [-4.9, 2.2, 42.21], [-4.91, 7.03, 42.21], [-2.63, 3.04, 41.34], [-2.64, 6.2, 41.34], [-5.84, 7.03, 40.87], [-5.84, 2.2, 40.87], [-6.23, 0.62, 40.61], [-5.28, 2.87, 39.55], [-5.29, 6.36, 39.55], [-3.21, 4.62, 39.04], [-5.14, 0.62, 37.83], [-3.1, 2.4, 37.33], [-3.1, 6.86, 37.3], [-2.11, 4.63, 36.22], [-2.53, 6.21, 35.98], [-2.5, 3.03, 36.01], [-5.69, 2.21, 35.53], [-5.74, 7.06, 35.51], [-3.42, 2.99, 34.65], [-3.49, 6.21, 34.65], [-4.82, 7.06, 34.15], [-4.77, 2.19, 34.16], [-4.38, 0.62, 33.93], [-5.3, 2.98, 32.9], [-5.37, 6.3, 32.88], [-2.87, 4.59, 32.56], [-9.64, 0.62, 50.94], [-7.59, 2.22, 50.65], [-7.6, 7.02, 50.65], [-6.71, 4.62, 49.66], [-7.07, 6.19, 49.41], [-7.07, 3.05, 49.41], [-10.23, 2.27, 48.92], [-10.23, 6.97, 48.92], [-7.96, 3.02, 48.03], [-7.96, 6.21, 48.03], [-9.31, 7.01, 47.56], [-9.31, 2.22, 47.56], [-8.95, 0.62, 47.34], [-9.88, 2.87, 46.25], [-9.88, 6.37, 46.25], [-7.41, 4.62, 45.73], [-10.02, 0.62, 44.52], [-7.56, 2.36, 44.0], [-7.56, 6.88, 44.0], [-8.5, 4.62, 42.94], [-8.11, 6.21, 42.69], [-8.11, 3.03, 42.68], [-9.45, 2.2, 42.21], [-9.45, 7.03, 42.21], [-7.17, 3.04, 41.34], [-7.18, 6.2, 41.34], [-10.38, 7.03, 40.87], [-10.38, 2.2, 40.87], [-10.77, 0.62, 40.61], [-9.82, 2.87, 39.55], [-9.83, 6.36, 39.55], [-7.75, 4.62, 39.04], [-9.68, 0.62, 37.83], [-7.6, 2.38, 37.32], [-7.64, 6.85, 37.31], [-6.65, 4.62, 36.2], [-7.06, 6.22, 35.99], [-7.03, 3.02, 36.0], [-10.22, 2.21, 35.55], [-10.29, 7.04, 35.49], [-7.96, 2.97, 34.65], [-8.01, 6.23, 34.66], [-9.35, 7.05, 34.14], [-9.32, 2.18, 34.17], [-8.94, 0.61, 33.92], [-9.87, 2.98, 32.93], [-9.87, 6.27, 32.86], [-7.37, 4.58, 32.61], [-0.56, 0.62, 50.94], [-12.14, 2.22, 50.65], [-12.14, 7.02, 50.65], [-11.25, 4.62, 49.66], [-11.61, 6.19, 49.41], [-11.61, 3.05, 49.41], [-1.15, 2.27, 48.92], [-1.15, 6.97, 48.92], [-12.5, 3.02, 48.03], [-12.5, 6.21, 48.03], [-0.22, 7.01, 47.56], [-0.22, 2.22, 47.56], [-13.49, 0.62, 47.34], [-0.79, 2.87, 46.25], [-0.79, 6.37, 46.25], [-11.95, 4.62, 45.73], [-0.94, 0.62, 44.52], [-12.1, 2.36, 44.0], [-12.1, 6.88, 44.0], [-13.04, 4.62, 42.94], [-12.65, 6.21, 42.69], [-12.65, 3.03, 42.68], [-0.36, 2.2, 42.21], [-0.36, 7.03, 42.21], [-11.72, 3.04, 41.34], [-11.72, 6.2, 41.34], [-1.3, 7.03, 40.87], [-1.3, 2.2, 40.87], [-1.69, 0.62, 40.61], [-0.74, 2.87, 39.55], [-0.74, 6.36, 39.55], [-12.29, 4.62, 39.04], [-0.6, 0.62, 37.83], [-12.13, 2.39, 37.35], [-12.19, 6.86, 37.3], [-11.23, 4.63, 36.17], [-11.63, 6.22, 35.96], [-11.57, 3.01, 36.01], [-1.16, 2.19, 35.58], [-1.22, 7.06, 35.49], [-12.51, 2.92, 34.68], [-12.58, 6.26, 34.63], [-0.31, 7.06, 34.11], [-0.28, 2.19, 34.19], [-13.55, 0.63, 33.87], [-0.82, 3.05, 32.99], [-0.86, 6.29, 32.84], [-11.9, 4.58, 32.69]], "largest_force_eV_per_A": 0.069}, "run_times": ["structure search with the learned potential PET-MAD and D3 (256 atoms): 777 s on 16 vCPUs (AMD EPYC).", "r²SCAN+rVV10 potentials and edges of a bulk crystal in our DFT code, 2 runs (8 to 32 atoms): 5 to 9 s each on 16 vCPUs (AMD EPYC).", "HSE06 band edges of a bulk crystal in our DFT code (8 atoms): 12 s on 16 vCPUs (AMD EPYC).", "HSE06 band edges of a bulk crystal in our DFT code (32 atoms): 20 s on 60 vCPUs (Intel Xeon).", "r²SCAN+rVV10 relaxation of a slab in our DFT code, 3 runs (112 to 256 atoms): 55 to 1,098 s each on 16 vCPUs (AMD EPYC).", "r²SCAN+rVV10 single point of a slab in our DFT code (256 atoms): 406 s on 60 vCPUs (Intel Xeon).", "r²SCAN+rVV10 single point of a slab in our DFT code, 2 runs (112 to 144 atoms): 69 to 141 s each on 16 vCPUs (Intel Xeon)."]}